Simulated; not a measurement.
{"series": "Guests at the Σ3 (111)[1-10] symmetric tilt boundary of Cu (fcc)", "what_changes": "the guest", "about": "These values are gathered from the members' own records, and the series may have further members that aren't given here. A pair of members is compared in the methods that have both. The methods disagree on it if two put it in opposite orders, each by more than any stated margin, and it's otherwise too close to tell if one is within that margin. Signs are counted likewise. A percentage is null where the mean size is within the margin. Agreement between methods doesn't show that they're right.", "quantities": [{"quantity": "segregation energy, in eV: the guest's lowest form at the boundary less its lowest in the bulk, so negative where it's bound", "methods_and_checks": [{"for": ["H", "Li", "Be", "B", "C", "N", "O", "F", "Na", "Mg", "Al", "Si", "P", "S", "Cl", "Ar", "Ca", "Sc", "Ti", "V", "Ni", "Zn", "Ga", "Ge", "As", "Br", "Y", "Zr", "Nb", "Mo", "Ru", "Rh", "Pd", "Ag", "In", "Sb", "Te", "La", "Hf", "Ta", "W", "Re", "Ir", "Pt", "Au", "Pb", "Bi"], "about": "r²SCAN relaxations, from a learned potential's search, with the other methods as single points on those structures, scaled to their own lattices. They're at 0 K, with one guest in a small periodic cell. In our tests on 14 cases in metals, twice the area moved the lowest segregation energy by 0.04 eV on average (6% of the mean size, and at most 0.20 eV), and the change in the work of separation by 0.05 eV on average (5% of the mean size, and at most 0.39 eV). Harder searches on other potentials found a form over 0.05 eV lower, in the bulk or at the boundary, in none of 40 random cases, and on the faces in 1 of 40. This sort missed its lab check, of segregation energies in metals. Differences between guests' enthalpies in one metal were off by 0.43 eV, or 139% of their measured size. The median of three of our higher-energy boundaries stood for a polycrystal. Ours is the lowest site's energy at 0 K, while a measurement is made hot, and averages over many sites."}, {"for": ["Cr", "Mn", "Fe", "Co"], "about": "r²SCAN relaxations, from a learned potential's search, with the other methods as single points on those structures, scaled to their own lattices. They're at 0 K, with one guest in a small periodic cell. In our tests on 14 cases in metals, twice the area moved the lowest segregation energy by 0.04 eV on average (6% of the mean size, and at most 0.20 eV), and the change in the work of separation by 0.05 eV on average (5% of the mean size, and at most 0.39 eV). Harder searches on other potentials found a form over 0.05 eV lower, in the bulk or at the boundary, in none of 40 random cases, and on the faces in 1 of 40. This sort missed its lab check, of segregation energies in metals. Differences between guests' enthalpies in one metal were off by 0.43 eV, or 139% of their measured size. The median of three of our higher-energy boundaries stood for a polycrystal. Ours is the lowest site's energy at 0 K, while a measurement is made hot, and averages over many sites."}], "members": [{"member": "H", "r²SCAN": -0.01, "PBEsol": -0.01, "RPBE": 0.0}, {"member": "Li", "r²SCAN": -0.01, "PBEsol": -0.01, "RPBE": -0.01}, {"member": "Be", "r²SCAN": -0.01, "PBEsol": -0.01, "RPBE": -0.01}, {"member": "B", "r²SCAN": 0.01, "PBEsol": 0.0, "RPBE": 0.01}, {"member": "C"}, {"member": "N", "r²SCAN": -0.09, "PBEsol": -0.09}, {"member": "O", "r²SCAN": -0.09, "PBEsol": -0.09}, {"member": "F", "r²SCAN": 0.0, "PBEsol": 0.0, "RPBE": 0.0}, {"member": "Na", "r²SCAN": 0.0, "PBEsol": 0.0, "RPBE": 0.0}, {"member": "Mg", "r²SCAN": 0.0, "PBEsol": 0.0, "RPBE": 0.0}, {"member": "Al", "r²SCAN": 0.0, "PBEsol": 0.0, "RPBE": 0.0}, {"member": "Si", "r²SCAN": -0.02, "PBEsol": -0.02, "RPBE": -0.01}, {"member": "P", "RPBE": -0.02}, {"member": "S", "r²SCAN": -0.01, "PBEsol": -0.02, "RPBE": -0.01}, {"member": "Cl", "r²SCAN": 0.01, "PBEsol": 0.0, "RPBE": 0.01}, {"member": "Ar"}, {"member": "Ca"}, {"member": "Sc"}, {"member": "Ti", "r²SCAN": 0.01, "PBEsol": 0.02, "RPBE": 0.01}, {"member": "V", "r²SCAN": 0.02, "PBEsol": 0.01, "RPBE": 0.01}, {"member": "Cr"}, {"member": "Mn", "r²SCAN": 0.02, "PBEsol": 0.02, "RPBE": 0.02}, {"member": "Fe", "r²SCAN": 0.0, "PBEsol": 0.01, "RPBE": 0.0}, {"member": "Co", "r²SCAN": 0.01, "RPBE": 0.01}, {"member": "Ni", "r²SCAN": 0.01, "PBEsol": 0.01, "RPBE": 0.01}, {"member": "Zn", "r²SCAN": 0.0, "PBEsol": -0.01, "RPBE": 0.0}, {"member": "Ga", "r²SCAN": 0.0, "PBEsol": 0.0, "RPBE": 0.0}, {"member": "Ge", "r²SCAN": -0.01, "PBEsol": -0.01, "RPBE": 0.0}, {"member": "As", "r²SCAN": -0.02, "PBEsol": -0.02, "RPBE": -0.01}, {"member": "Br", "r²SCAN": 0.01, "PBEsol": 0.0, "RPBE": 0.02}, {"member": "Y", "r²SCAN": 0.09, "PBEsol": 0.09, "RPBE": 0.07}, {"member": "Zr"}, {"member": "Nb", "r²SCAN": -0.02, "PBEsol": -0.01}, {"member": "Mo", "r²SCAN": -0.02, "PBEsol": -0.02}, {"member": "Ru"}, {"member": "Rh"}, {"member": "Pd", "r²SCAN": 0.01, "PBEsol": 0.02, "RPBE": 0.01}, {"member": "Ag", "r²SCAN": 0.0, "PBEsol": 0.0, "RPBE": 0.0}, {"member": "In", "r²SCAN": 0.01, "PBEsol": 0.0, "RPBE": 0.01}, {"member": "Sb", "r²SCAN": 0.0, "PBEsol": 0.0, "RPBE": 0.01}, {"member": "Te", "r²SCAN": 0.02, "PBEsol": 0.01, "RPBE": 0.01}, {"member": "La", "r²SCAN": 0.16, "PBEsol": 0.13, "RPBE": 0.13}, {"member": "Hf"}, {"member": "Ta", "r²SCAN": -0.01, "PBEsol": 0.0, "RPBE": -0.02}, {"member": "W"}, {"member": "Re", "r²SCAN": 0.0, "PBEsol": 0.0, "RPBE": -0.01}, {"member": "Ir"}, {"member": "Pt", "r²SCAN": 0.02, "PBEsol": 0.02, "RPBE": 0.01}, {"member": "Au", "r²SCAN": 0.0, "PBEsol": 0.0, "RPBE": 0.01}, {"member": "Pb", "PBEsol": 0.02}, {"member": "Bi", "PBEsol": 0.02}]}, {"quantity": "change in the ideal work of separation, in eV for each guest, when the boundary is parted into two free faces, with the guest in its lowest form on or just under either face", "methods_and_checks": [{"for": ["H", "Li", "Be", "B", "C", "N", "O", "F", "Na", "Mg", "Al", "Si", "P", "S", "Cl", "Ar", "Ca", "Sc", "Ti", "V", "Ni", "Zn", "Ga", "Ge", "As", "Br", "Y", "Zr", "Nb", "Mo", "Ru", "Rh", "Pd", "Ag", "In", "Sb", "Te", "La", "Hf", "Ta", "W", "Re", "Ir", "Pt", "Au", "Pb", "Bi"], "about": "r²SCAN relaxations, from a learned potential's search, with the other methods as single points on those structures, scaled to their own lattices. They're at 0 K, with one guest in a small periodic cell. In our tests on 14 cases in metals, twice the area moved the lowest segregation energy by 0.04 eV on average (6% of the mean size, and at most 0.20 eV), and the change in the work of separation by 0.05 eV on average (5% of the mean size, and at most 0.39 eV). Harder searches on other potentials found a form over 0.05 eV lower, in the bulk or at the boundary, in none of 40 random cases, and on the faces in 1 of 40. This sort passed its lab check, of the sign of a guest's effect on cohesion in metals. Most of those measurements are loose, and the size of the change is unchecked."}, {"for": ["Cr", "Mn", "Fe", "Co"], "about": "r²SCAN relaxations, from a learned potential's search, with the other methods as single points on those structures, scaled to their own lattices. They're at 0 K, with one guest in a small periodic cell. In our tests on 14 cases in metals, twice the area moved the lowest segregation energy by 0.04 eV on average (6% of the mean size, and at most 0.20 eV), and the change in the work of separation by 0.05 eV on average (5% of the mean size, and at most 0.39 eV). Harder searches on other potentials found a form over 0.05 eV lower, in the bulk or at the boundary, in none of 40 random cases, and on the faces in 1 of 40. This sort passed its lab check, of the sign of a guest's effect on cohesion in metals. Most of those measurements are loose, and the size of the change is unchecked."}], "members": [{"member": "H", "r²SCAN": -0.76, "PBEsol": -0.67, "RPBE": -0.65}, {"member": "Li", "r²SCAN": -0.79, "PBEsol": -0.76, "RPBE": -0.36}, {"member": "Be", "r²SCAN": 0.02, "PBEsol": 0.01, "RPBE": 0.01}, {"member": "B", "r²SCAN": -0.37, "PBEsol": -0.36, "RPBE": -0.23}, {"member": "C", "r²SCAN": -0.26, "PBEsol": -0.25, "RPBE": -0.19}, {"member": "N", "r²SCAN": -0.59, "PBEsol": -0.64, "RPBE": -0.63}, {"member": "O", "r²SCAN": -1.79, "PBEsol": -1.93, "RPBE": -1.76}, {"member": "F", "r²SCAN": -2.43, "PBEsol": -2.49, "RPBE": -2.23}, {"member": "Na", "r²SCAN": -2.59, "PBEsol": -2.69, "RPBE": -2.14}, {"member": "Mg", "r²SCAN": -0.6, "PBEsol": -0.63, "RPBE": -0.36}, {"member": "Al", "r²SCAN": -0.18, "PBEsol": -0.18}, {"member": "Si", "r²SCAN": -0.44, "PBEsol": -0.38, "RPBE": -0.29}, {"member": "P", "r²SCAN": -1.01, "PBEsol": -0.89, "RPBE": -0.8}, {"member": "S", "r²SCAN": -2.2, "PBEsol": -1.95, "RPBE": -1.99}, {"member": "Cl", "r²SCAN": -3.82, "PBEsol": -3.58, "RPBE": -3.44}, {"member": "Ar", "r²SCAN": -6.08, "PBEsol": -5.87, "RPBE": -5.82}, {"member": "Ca", "r²SCAN": -2.5, "PBEsol": -2.43, "RPBE": -1.95}, {"member": "Sc", "r²SCAN": -0.6, "PBEsol": -0.59, "RPBE": -0.29}, {"member": "Ti"}, {"member": "V", "PBEsol": -0.01, "RPBE": -0.02}, {"member": "Cr", "r²SCAN": -0.14}, {"member": "Mn", "r²SCAN": -0.16}, {"member": "Fe", "r²SCAN": -0.02, "PBEsol": 0.02, "RPBE": 0.01}, {"member": "Co", "r²SCAN": 0.0, "RPBE": 0.02}, {"member": "Ni", "r²SCAN": 0.02, "PBEsol": 0.02, "RPBE": 0.02}, {"member": "Zn", "r²SCAN": -0.25, "PBEsol": -0.25, "RPBE": -0.21}, {"member": "Ga", "r²SCAN": -0.49, "PBEsol": -0.47, "RPBE": -0.39}, {"member": "Ge", "r²SCAN": -0.83, "PBEsol": -0.77, "RPBE": -0.64}, {"member": "As", "r²SCAN": -1.31, "PBEsol": -1.18, "RPBE": -1.02}, {"member": "Br", "r²SCAN": -4.24, "PBEsol": -3.84, "RPBE": -3.72}, {"member": "Y", "r²SCAN": -1.84, "PBEsol": -1.75, "RPBE": -1.23}, {"member": "Zr", "r²SCAN": -0.42, "PBEsol": -0.37}, {"member": "Nb", "RPBE": -0.02}, {"member": "Mo"}, {"member": "Ru", "r²SCAN": 0.09, "PBEsol": 0.09, "RPBE": 0.09}, {"member": "Rh", "r²SCAN": 0.07, "PBEsol": 0.07, "RPBE": 0.06}, {"member": "Pd", "r²SCAN": -0.2, "PBEsol": -0.16, "RPBE": -0.14}, {"member": "Ag", "r²SCAN": -0.58, "PBEsol": -0.54, "RPBE": -0.5}, {"member": "In", "r²SCAN": -1.25, "PBEsol": -1.21, "RPBE": -1.04}, {"member": "Sb", "r²SCAN": -1.97, "PBEsol": -1.81, "RPBE": -1.55}, {"member": "Te", "r²SCAN": -2.8, "PBEsol": -2.4, "RPBE": -2.28}, {"member": "La", "r²SCAN": -3.45, "PBEsol": -3.21, "RPBE": -2.6}, {"member": "Hf", "r²SCAN": -0.16, "PBEsol": -0.17, "RPBE": -0.14}, {"member": "Ta", "r²SCAN": -0.02, "RPBE": -0.01}, {"member": "W", "RPBE": 0.06}, {"member": "Re", "r²SCAN": 0.09, "PBEsol": 0.1, "RPBE": 0.1}, {"member": "Ir", "RPBE": 0.11}, {"member": "Pt", "r²SCAN": -0.18, "PBEsol": -0.13, "RPBE": -0.11}, {"member": "Au", "r²SCAN": -0.63, "PBEsol": -0.58, "RPBE": -0.53}, {"member": "Pb", "r²SCAN": -2.41, "PBEsol": -2.31, "RPBE": -2.05}, {"member": "Bi", "r²SCAN": -2.82, "PBEsol": -2.65, "RPBE": -2.28}]}]}